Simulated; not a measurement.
{"film": "amorphous In–Zn oxide (In:Zn = 5:1)", "defect": "one Cl in place of an O", "series": "Cl atoms in place of O in amorphous In–Zn oxide (In:Zn = 5:1), from site to site", "method": "Plane-wave PAW DFT in our DFT code, at the one k-point (¼, ¼, ¼) and at the film's own fixed lattice. r²SCAN found the structures, with the middle of a smooth cutoff at 330 eV in the searches and then at 540 eV. HSE06, DD-PBE0 and HISS are single points at those structures, at 510 eV. DD-PBE0 has 1/ε∞ = 0.244 of exact exchange, by the film's calculated ε∞, and HISS is a double range-separated hybrid. An even number of electrons was relaxed without spin, and then tested for a lower magnetic state in r²SCAN, but not in the hybrids. \"HSE06, relaxed\" is no single point, but has each structure converged again in HSE06. At each charge DFT relaxed starting structures about the site. Where a first round of those gave a form of the wanted sort, with an even number of electrons, a learned potential proposed more. The lowest form of that sort was taken, which needn't be the lowest in the cell. Where hops were searched, it then settled, step by step, into any lower minimum that it reaches with its charge kept, either over less than 0.2 eV or, if that minimum is no hop away, by a way no higher than its lowest hop. The film wasn't annealed about it. At +1 it's the ion Cl⁻ at the chosen O's site, or within 2.5 Å of it. At −1, r²SCAN searched for a form that traps two further electrons on metals, of which one lies within 4.2 Å of that site or of the ion. Where there is none, or the level (+1/−1) lies over the conduction edge, it's a shallow donor as far as this search shows, and any such trap is at most metastable. Its starts had the ion at or beside its site, so that form and level are for an ion that has had no time to diffuse away. Parting into a neutral vacancy and a distant ion is often lower, and is estimated apart, where both were calculated. That adds the vacancy's formation energy to that of the added ion that is its cell's lowest in r²SCAN, with no interaction or barrier. Charge 0 wasn't searched, since all three traps of one electron that we tested gave it to the band in a larger cell. A hop moves the defect by over 1.5 Å, or changes which anions are bonded to each other. It keeps its charge all the way, and in r²SCAN has a barrier back of at least 0.15 eV. Ways on which the charge leaves for a band weren't aimed at, and don't count. A move of under 2.5 Å counts only if the ion both loses a metal and gains one. Changing places with an O was hardly searched. A hop may only cross the void that it's in, and leaving that can take several times as much, so the lowest doesn't show how mobile it is. Its hops were aimed at places between the film's atoms. Most leave its own site vacant, though an O may move in. Those by way of a second vacancy, which may be far lower, weren't searched. A hop's barrier is r²SCAN's highest saddle over the start, with no zero-point energy or correction for images. Where it has several, those within 0.1 eV of that one were tested too, and some lower ones, as where its prefactor is large. Its rate adds the waiting time over any of them that lengthens the wait by a quarter or more in some method. An untested one may still be the slowest. A rate is along that one way, and counts no time in any minimum but the start. A hop's end may fall further. A single hop may be undone, so these aren't the activation energies of diffusion. Climbing-image nudged elastic bands (NEBs) ran towards the likeliest neighbouring minima. A saddle was sought at each hump, and any that converged was relaxed down both sides, until saddles, or NEBs with no hump, joined the two ends, or a few rounds had run. The lowest hops found are given, with each sort of end in turn. Rates are from harmonic transition-state theory with quantum modes and no thermal expansion, times Skodje and Truhlar's tunnelling factor for a parabolic barrier. A prefactor is one saddle's rate divided by exp(−barrier/kT), so it includes the zero-point energy, which the barrier leaves out. Every method's rate has r²SCAN's prefactor, in which any other mode within 15 cm⁻¹ of zero counts as 15. The modes are the whole cell's, at the lower cutoff. Structures and charges are r²SCAN's. A way that was still unjoined after a few rounds of NEBs was dropped, unless those put it under every joined hop, in which case more were run. In, Ga and Zn count as bonded to O, F or N within 2.65, 2.35 and 2.5 Å, and to Cl within 0.35 more. Two anions are bonded within 2.1 Å, or 2.3 with Cl. A metal's count of O leaves out an added O₂. Its bond to O is broken or made if it passes that length by 0.15 Å on both sides.", "film's_making": "The film is modelled by 7 cubic, periodic and stoichiometric cells of 174 atoms, with no surface and no hydrogen of their own. A learned potential cooled each from a melt, at 30 K/ps from 1,900 to 700 K, at no pressure. Most compositions were cooled more slowly, but those like this one then tend to crystallise. 1 more of this film's cells was dropped for beginning to crystallise. r²SCAN relaxed the cells to zero pressure, though a cube keeps a shear stress of about 1 GPa, and aged them: it put a vacancy (neutral, and +2) or a proton at each O, or a hydride beside each metal atom, relaxed, undid that and relaxed again, and kept any form that was over 0.04 eV lower with no O–O or metal–metal bond. A wider search can still find lower ones. A sputtered or ALD film isn't made so, and its structure may differ.", "known_errors": "At 14 sites of seven such defects in two compositions, r²SCAN's search was repeated with about twice the starts and paths. Two, of F and Cl in an O's place, found lower starts and hadn't ended. Of the others' 14 lowest barriers, eight stayed within 0.05 eV, and six fell, by 3 to 23%, so a lower hop is often missed. Converged again in cells four times as large, in r²SCAN at the lower cutoff, 13 barriers moved by 0.06 eV (root mean square; 4% of their mean), and one of them by about 20%. Another, which moves 26 atoms, didn't converge there. At the same structures, 94 r²SCAN barriers, none of them O₂'s, differed in VASP by 0.05 eV (root mean square; 4% of their mean), and the oxide ion's by 9%. Against the RPA at the same structures, 131 barriers of F, Cl, N₂ and the oxide ion differed by 8% in r²SCAN, 4% in HSE06, 5% in DD-PBE0 and 14% in HISS (root mean squares, over their mean of 1.3 eV). These defects' prefactors weren't tested, and nor was the harmonic approximation.", "lab_check": "We know of no measured barrier or rate that is surely this defect's, so these values are unchecked.", "cell": {"atoms": "In60 Zn12 O102", "side_Å": 13.3, "film's_density_g/cm³": 6.63}, "site": "cell 1, site 151 (In4Zn), an O that was chosen at random, apart from its cell's others", "charges": [{"charge": "+1", "start": {"it_is": "a chloride ion", "its_anions": [{"atom": "Cl", "its_metals_(and_how_many_O_each_has)": "Zn at 2.24 Å (3 O), In at 2.67 Å (4 O), In at 2.76 Å (4 O), In at 2.79 Å (5 O), In at 2.94 Å (5 O)", "Bader_charge_e": -0.65}]}, "search": "36 relaxations at neighbouring places, 49 NEBs and 33 saddles, some of which may be the same", "hops": [{"hop": "Cl moves to another place", "its_move_Å": 3.17, "its_metals": {"kept": "InZn", "lost": "In3", "gained": "In2"}, "from_its_site_at_the_start_and_the_end_Å": [0.3, 3.4], "an_O_ends_within_1_Å_of_where_it_was": true, "saddles_on_the_way": 3, "film's_change": {"furthest_move": "Cl by 3.17 Å", "move_over_0.5_Å": "1 Cl, 3 O and 5 In", "bonds_broken": "4 In–O and 1 Zn–O", "bonds_made": "5 In–O and 2 Zn–O"}, "saddle": {"its_unstable_mode_moves_most": "Cl", "its_anions": [{"atom": "Cl", "its_metals_(and_how_many_O_each_has)": "Zn at 2.22 Å (3 O), In at 2.51 Å (4 O), In at 2.92 Å (5 O)", "Bader_charge_e": -0.67}], "atoms_within_3.5_Å_of_the_moving_Cl_xyz": "Cl 0.00 0.00 0.00; Zn 0.09 -1.00 -1.98; In 1.33 1.66 1.32; O -0.50 1.24 2.39; O -2.85 -0.36 0.38; In -1.76 -0.53 2.26; O 2.59 1.34 -0.27; O -1.79 -1.29 -2.04; O 1.48 -2.29 -1.48; In -2.72 0.91 -1.26; O -1.75 -2.47 1.58", "imaginary_wavenumber_cm⁻¹": 94}, "end": {"it_is": "a chloride ion", "its_anions": [{"atom": "Cl", "its_metals_(and_how_many_O_each_has)": "In at 2.59 Å (4 O), In at 2.67 Å (5 O), In at 2.77 Å (5 O), Zn at 2.85 Å (4 O)", "Bader_charge_e": -0.68}]}, "end_over_the_start_eV": {"r²SCAN": -0.25, "HSE06": -0.07, "DD-PBE0": -0.08, "HISS": 0.05, "HSE06, relaxed": -0.07}, "barrier_eV": {"r²SCAN": 1.32, "HSE06": 1.37, "DD-PBE0": 1.37, "HISS": 1.43, "HSE06, relaxed": 1.36}, "barrier's_range_across_methods": {"eV": 0.11, "percent_of_their_mean": 8}, "zero-point_change_eV": -0.01, "rates": {"100 °C": {"prefactor_THz": 3.7, "log10_of_the_rate_per_second": {"r²SCAN": -5.2, "HSE06": -5.9, "DD-PBE0": -6.0, "HISS": -6.7, "HSE06, relaxed": -5.8}, "range_in_decades": 1.5}, "250 °C": {"prefactor_THz": 3.6, "log10_of_the_rate_per_second": {"r²SCAN": -0.1, "HSE06": -0.6, "DD-PBE0": -0.7, "HISS": -1.2, "HSE06, relaxed": -0.5}, "range_in_decades": 1.1}, "400 °C": {"prefactor_THz": 3.6, "log10_of_the_rate_per_second": {"r²SCAN": 2.7, "HSE06": 2.3, "DD-PBE0": 2.3, "HISS": 1.9, "HSE06, relaxed": 2.4}, "range_in_decades": 0.8}}}], "barriers_of_the_other_hops_that_were_found,_in_r²SCAN_at_the_lower_cutoff_eV": [1.67, 2.84, 3.33], "notes": ["r²SCAN's search also met a minimum 0.82 eV under the start, with the defect 4.0 Å away and 12 of the atoms moved by over 0.5 Å."]}], "note_on_the_runs": "A run of rough relaxations has up to four, with the time of all and the steps of the longest.", "run_times": ["rough r²SCAN relaxations of a search, in our DFT code, 10 runs (174 atoms): 596 to 1,446 s each on 4 vCPUs (AMD EPYC, Intel Xeon).", "rough r²SCAN bands, with their saddles and descents, in our DFT code, 49 runs (174 atoms): 218 to 6,554 s each on 4 vCPUs (AMD EPYC, Intel Xeon).", "r²SCAN saddle search and single point, in our DFT code (174 atoms): 451 s on 8 vCPUs (Intel Xeon).", "single points in HSE06, DD-PBE0, HISS, with the search for lower states, in our DFT code, 2 runs (174 atoms): 43 to 56 s each on one H100.", "HSE06 saddle search and single point, in our DFT code (174 atoms): 47 s on one H100.", "r²SCAN relaxation and single point, in our DFT code (174 atoms): 185 s on 8 vCPUs (AMD EPYC).", "HSE06 relaxation and single point, in our DFT code (174 atoms): 22 s on one H100.", "the whole cell's rough r²SCAN force constants, by finite differences, in our DFT code, 2 runs (174 atoms): 231 to 277 s each on one H100."]}